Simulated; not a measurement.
{"formula": "Zr5BiAs2", "space_group": "I4/mcm", "property": "Bader charges", "method": {"name": "r²SCAN, with Bader's analysis of the density", "program": "our DFT code", "known_error": "In our tests on over 100 crystals, our DFT code's and VASP's mean charges of an element differed by 0.01 e in the median, and by about 0.3 e at most, in perchlorates, where our DFT code's match a calculation with all the electrons."}, "notes": ["A Bader charge is not an oxidation state: in a salt it's usually smaller, and in an alloy it also counts how the atoms share the space.", "Our own script averages the atoms' charges, and gives any maximum of the density on a bond between two like atoms of a non-metal or metalloid to those atoms.", "Electrons between the atoms, as in an electride, count as an atom's unless the density has a maximum there.", "The values leave out spin–orbit coupling."], "values": {"mean_charges_e": {"Zr": 1.03, "Bi": -1.69, "As": -1.73}, "mean_basin_volumes_Å3": {"Zr": 17.7, "Bi": 31.8, "As": 23.2}}, "structure": {"cell": {"a": 7.206, "c": 12.831}, "sites": [["Zr", "4c", 0, 0, 0], ["Zr", "16l", 0.1543, 0.6543, 0.1436], ["Bi", "4a", 0, 0, 0.25], ["As", "8h", 0.3538, 0.8538, 0]], "relaxed_in": "r²SCAN", "starting_structure": "a guess, made by putting other elements into another crystal's structure, and relaxing or resizing it with learned potentials"}, "ground_state": {"method": "r²SCAN", "program": "our DFT code", "energy_above_hull_meV_per_atom": 0, "magnetic_order": "none"}, "run_times": {"this_property": ["Our DFT code, r²SCAN single point with Bader charges (16 atoms, 256 k-points): 39 s on 4 vCPUs (AMD EPYC)."]}}